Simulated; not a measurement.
{"formula": "Y5SiBi2", "space_group": "Pnma", "property": "magnetic ground state among collinear orders", "method": {"name": "r²SCAN+rVV10", "program": "dft", "known_error": "On metals with no moment on V to Ni or in an f shell in our tests, it told rightly whether a magnet has a net moment or is an antiferromagnet in 4 of 7, gave moments to 7 of 18 that have no magnetic order, and made weak magnets' moments several times too large. Its competing phases and elements may have used any of our builds. Put on one zero, their energies agreed within 0.13 meV per atom in nine of ten, but about one magnetic run in fifty ended in another state."}, "notes": ["The moments are spins alone, and a site's is that within a sphere whose radius is about 0.4 of its atom's shortest bond.", "A label such as Y1 counts that element's sites, in the structure's order.", "The values with spin–orbit coupling rest on a further run, with no atom moved and the spins started along c. All the others leave it out."], "caution": "Some of these results are doubtful; see the notes after them.", "structure": {"cell": {"a": 12.091, "b": 9.131, "c": 8.04}, "sites": [["Y", "4c", 0.0008, 0.25, 0.04], ["Y", "4c", 0.2104, 0.25, 0.3399], ["Y", "4c", 0.296, 0.25, 0.864], ["Y", "8d", 0.0645, 0.0515, 0.6812], ["Si", "4c", 0.4803, 0.25, 0.0838], ["Bi", "8d", 0.1729, 0.5095, 0.0695]], "relaxed_in": "r²SCAN+rVV10", "starting_structure": "a guess, made by putting other elements into another crystal's structure, and relaxing or resizing it with learned potentials"}, "values": {"magnetic_order": "ferromagnetic", "kind_of_order_is_decided_in_this_method": false, "net_moment_μB_per_formula_unit": 0.98, "magnetisation_T": 0.052, "site_moments_μB": {"Y1": 0.11, "Y2": 0.1, "Y4": 0.08, "Si": -0.04}, "spin_polarisation_at_fermi_level_percent": -11, "with_spin_orbit": {"net_spin_moment_μB_per_formula_unit": 1.04}, "without_it_on_the_same_k_points": {"net_spin_moment_μB_per_formula_unit": 1.03}, "list_of_orders": [{"order": "parallel spins", "energy_meV_per_magnetic_atom": 0}, {"order": "no moments", "energy_meV_per_magnetic_atom": 1.9}]}, "ground_state": {"method": "r²SCAN+rVV10", "program": "dft", "energy_above_hull_meV_per_atom": 0}, "notes_on_the_results": {"notes": ["By their coarse meshes of k-points, the list's energies can be several meV off.", "The polarisation is averaged over about 0.1 eV, and is negative since it favours the minority spin.", "The magnetic order is undecided, since the lowest states are too close to rank with confidence. One of them has no moments, and the values are for another. DFT often gives a metal weak moments that the real one lacks, so this one's may not be real.", "No state is clearly lower than this one, of those found from 11 collinear starts. The list's distances and energies, per magnetic atom, are from rougher runs with fewer k-points, on the structure relaxed from parallel spins. With the full k-points, and relaxed only where that promised a gain, the best other state lies 2.1 meV per magnetic atom higher. One rougher run, whose opposed spins are slight within the atomic spheres, ended 0.6 meV per magnetic atom below parallel spins, and isn't counted among the other states. The atoms that count as magnetic here are 4/5 of the Y."]}}